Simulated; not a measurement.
{"series": "Adsorption of the hydrides of group 15 on hydroxylated monoclinic HfO₂(-111), with 2.3 terminal OH and 2.3 bridging OH per nm², beyond DFT", "what_changes": "the element", "about": "These values are gathered from the members' own records, and the series may have further members that aren't given here. A pair of members is compared in the methods that have both. The methods disagree on it if two put it in opposite orders, each by more than any stated margin, and it's otherwise too close to tell if one is within that margin. Signs are counted likewise. A percentage is null where the mean size is within the margin. Agreement between methods doesn't show that they're right.", "quantities": [{"quantity": "adsorption energy, in eV", "methods_and_checks": ["Plane-wave PAW DFT, with one adsorbate in a periodic slab's cell. A learned potential proposed the poses, r²SCAN+rVV10 relaxed the best, and the other functionals took its lowest structure, which they relaxed again on metals and left as it was elsewhere, so another form may be lower in them. Each value is for the lowest structure found in which the adsorbate stays whole, counted from the clean slab and the free adsorbate, and is negative for binding. A member that reacted in every start, or in effect in its lowest structure, is missing. Reactions weren't searched for and no barrier was calculated, so a member with no remark on a lower product may be only metastable too. Members can also differ in their cell, as each one's coverage shows, and unlike surfaces in their slab's thickness and in how fully they're ended. The methods beyond DFT are single points on r²SCAN+rVV10's structures. The RPA takes the whole slab and PBEsol's orbitals, and rSE adds renormalised single excitations. A CCSD(T)-corrected value is RPA+rSE's on the slab, or failing that r²SCAN+rVV10's, plus CCSD(T)'s difference from it on a capped cluster."], "members": [{"member": "NH3", "note": "0.8 per nm²; N bonded to the surface's Hf at 2.35 Å, hydrogen-bonded; in r²SCAN+rVV10 its class is unchecked against measurements; in RPA+rSE its class is unchecked against measurements", "RPA+rSE": -1.46, "RPA": -1.37, "r²SCAN+rVV10": -1.47, "rev-vdW-DF2": -1.32, "RPBE-D3": -1.26, "HSE06-D3": -1.44, "ωB97M-V": -1.49}, {"member": "PH3", "note": "0.8 per nm²; P bonded to the surface's Hf at 2.88 Å; in r²SCAN+rVV10 its class is unchecked against measurements; in RPA+rSE its class is unchecked against measurements", "RPA+rSE": -0.82, "RPA": -0.68, "r²SCAN+rVV10": -0.78, "rev-vdW-DF2": -0.67, "RPBE-D3": -0.66, "HSE06-D3": -0.87, "ωB97M-V": -0.8}], "agreement": {"margin": 0.05, "all methods": {"on_each_member's_sign": {"agree": 2, "disagree": 0}, "on_each_pair's_order": {"agree": 1, "disagree": 0}}, "RPA against RPA+rSE": {"on_each_member's_sign": {"agree": 2, "disagree": 0}, "on_each_pair's_order": {"agree": 1, "disagree": 0}, "mean_difference": 0.115, "mean_absolute_difference_as_percent_of_the_mean_size": 10.1, "mean_absolute_difference_in_changes_between_members_as_percent_of_their_mean_size": 7.8}, "r²SCAN+rVV10 against RPA+rSE": {"on_each_member's_sign": {"agree": 2, "disagree": 0}, "on_each_pair's_order": {"agree": 1, "disagree": 0}, "mean_difference": 0.015, "mean_absolute_difference_as_percent_of_the_mean_size": 2.2, "mean_absolute_difference_in_changes_between_members_as_percent_of_their_mean_size": 7.8}, "rev-vdW-DF2 against RPA+rSE": {"on_each_member's_sign": {"agree": 2, "disagree": 0}, "on_each_pair's_order": {"agree": 1, "disagree": 0}, "mean_difference": 0.145, "mean_absolute_difference_as_percent_of_the_mean_size": 12.7, "mean_absolute_difference_in_changes_between_members_as_percent_of_their_mean_size": 1.6}, "RPBE-D3 against RPA+rSE": {"on_each_member's_sign": {"agree": 2, "disagree": 0}, "on_each_pair's_order": {"agree": 1, "disagree": 0}, "mean_difference": 0.18, "mean_absolute_difference_as_percent_of_the_mean_size": 15.8, "mean_absolute_difference_in_changes_between_members_as_percent_of_their_mean_size": 6.3}, "HSE06-D3 against RPA+rSE": {"on_each_member's_sign": {"agree": 2, "disagree": 0}, "on_each_pair's_order": {"agree": 1, "disagree": 0}, "mean_difference": -0.015, "mean_absolute_difference_as_percent_of_the_mean_size": 3.1, "mean_absolute_difference_in_changes_between_members_as_percent_of_their_mean_size": 10.9}, "ωB97M-V against RPA+rSE": {"on_each_member's_sign": {"agree": 2, "disagree": 0}, "on_each_pair's_order": {"agree": 1, "disagree": 0}, "mean_difference": -0.005, "mean_absolute_difference_as_percent_of_the_mean_size": 2.2, "mean_absolute_difference_in_changes_between_members_as_percent_of_their_mean_size": 7.8}}}]}